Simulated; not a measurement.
{"material": "P6₃/mmc MoSe₂(0001) on R-3m MgB₉N(0001)", "family": "junctions of semiconductors and insulators", "design": {"substrate": "MgB9N", "film": "MoSe2", "fit": 1}, "method": "One abrupt interface between two stoichiometric slabs in vacuum, at 0 K, with the film strained to the substrate. Indices are on the axes of each space group's standard setting. Each crystal was relaxed beforehand in r²SCAN+rVV10 in VASP. The learned potential PET-MAD ranked its faces and endings, and with D3 chose the arrangement, and but for magnetic metals and some other magnets set the film's thinning and inner displacements and each slab's far face, which DFT holds as they are. r²SCAN+rVV10 in our DFT code (PAW, 480 eV, dipole correction) relaxed up to 6 Å on each side of the interface, and the same atoms of each slab alone, for up to three pairs of endings. The values are those of the pair with the highest work of separation less the cost of its two cuts, which is the potential's less what the bare slabs gain in DFT. Band edges are those of the unstrained bulk crystals in HSE06, plus any spin–orbit shift from r²SCAN in VASP, lined up by the atoms' potentials in each slab's middle, and followed to the interface along any field there.", "check_against_measurements": {"summary": "The valence offsets were compared with published measurements on 103 pairs, whatever face was measured, and the conduction offsets on 40, many of them derived from measured gaps. They were 0.91 and 0.93 eV off (root mean square). Half of the valence offsets were within 0.38 eV, but 19 missed by over 1 eV, and the worst by 3.9 eV. Sorted afterwards, those with a face that is said to be made neutral by a partly filled plane, or with a warning of a field, did no better than predicting no change, and those with a gap of over 6 eV were about 1.2 eV off. The work and the dipole are unchecked. About a fifth of the library was added after this comparison: most of its magnets, ordered alloys and semimetals, every crystal of over 24 atoms, and those with Pr, Nd or a noble gas.", "properties": {"valence offset": {"bar": "missed, with a mean error in a change of 0.92 eV, against a bar of 0.35 and 1.76 for predicting no change", "least_change_taken_as_resolved": "0.95 eV"}, "conduction offset": {"bar": "missed, with a mean error in a change of 0.70 eV, against a bar of 0.35 and 1.42 for predicting no change", "least_change_taken_as_resolved": "0.95 eV"}}}, "known_limit": "Our DFT code often warns that a k-mesh, which is shifted off Γ, lacks the crystal's symmetry. For 107 bulk crystals with that warning, the HSE06 gaps were within 0.1 eV of VASP's. Its effect on the slabs is untested.", "warnings": ["Nothing tests how far the two crystals would react in time, or whether this interface could be grown. Other faces, endings or oxygen contents can give very different values."], "caution": "Some of these results are doubtful; see the notes after them.", "substrate": {"formula": "MgB9N", "space_group": "R-3m", "lattice_lengths_A": [5.476, 5.476, 19.963], "face": "(0001)", "cells_in_the_ending": 1, "outer_planes_before_relaxing": "MgB₃, B₃ at 1.4 Å, N at 2.1 Å, B₃ at 2.4 Å", "on_the_relaxed_bare_face": "each element's outermost atom lies at a depth of 0.0 Å for B, 0.0 Å for Mg and 2.1 Å for N", "hse06_gap_eV": 2.35, "r2scan_rvv10_gap_without_spin_orbit_coupling_eV": 1.86, "spin_orbit_coupling_included": false, "bare_ionisation_energy_eV": 5.43, "bare_electron_affinity_eV": 3.07}, "film": {"formula": "MoSe2", "space_group": "P6_3/mmc", "lattice_lengths_A": [3.31, 3.31, 13.126], "face": "(0001)", "cells_in_the_ending": 1, "outer_planes_before_relaxing": "Se, Mo at 1.7 Å", "on_the_relaxed_bare_face": "each element's outermost atom lies at a depth of 0.0 Å for Se and 1.7 Å for Mo", "note": "The lattice lengths are the unstrained crystal's, and the bare levels the strained film's.", "hse06_gap_eV": 1.4, "r2scan_rvv10_gap_without_spin_orbit_coupling_eV": 1.0, "spin_orbit_coupling_included": true, "bare_ionisation_energy_eV": 5.19, "bare_electron_affinity_eV": 3.79}, "fit": "3 cells of MoSe₂(0001) on 1 of MgB₉N(0001), with [01-10] along [1-210], in 26.0 Å² and 102 atoms; the film is strained by −4.5% and −4.5% in the plane and +2.8% along its normal", "values": {"valence_offset_eV": 0.36, "conduction_offset_eV": -0.59, "work_of_separation_J_per_m2": 0.49, "shortest_distance_across_A": 2.64, "interface_dipole_eV": 0.12, "alignment": "straddling (type I), with the lower conduction edge in MoSe₂ and the higher valence edge in MoSe₂"}, "standard_errors": {}, "definitions": {"valence_offset_eV": "The film's valence edge less the substrate's.", "conduction_offset_eV": "The film's conduction edge less the substrate's.", "work_of_separation_J_per_m2": "The energy to part the interface into two relaxed slabs, with the film still strained.", "shortest_distance_across_A": "The shortest distance between an atom of the substrate and one of the film.", "interface_dipole_eV": "How far joining raises the film's levels against the substrate's, from where a common vacuum level puts them."}, "search": ["the learned potential PET-MAD, with D3's dispersion, relaxed 32 placings, and has a work of separation of 0.60 J/m² for this one", "MgB₉N ends, before relaxing and in one cell of its face, in MgB₃, B₃ at 1.4 Å, N at 2.1 Å, B₃ at 2.4 Å", "MoSe₂ ends, before relaxing and in one cell of its face, in Se, Mo at 1.7 Å"], "other_endings": [], "bonding": "shortest distance across 2.64 Å (Se–B, the film's atom first); contacts within 1.17 times their covalent radii and 0.7 Å of both atoms' shortest: Se–Mg 3.9 per nm² at 2.83 Å", "structure": {"cell_A": [[5.476, 0.0, 0.0], [-2.738, 4.742, 0.0], [0.0, 0.0, 60.48]], "symbols": "Mg B B B B B B N B B B B B B N B B B B B B Mg Mg B B B B B B N B B B B B B N B B B B B B Mg Mg B B B B B B N B B B B B B N B B B B B B Mg Se Mo Se Se Mo Se Se Mo Se Se Mo Se Se Mo Se Se Mo Se Se Mo Se Se Mo Se Se Mo Se Se Mo Se Se Mo Se Se Mo Se", "substrate_atoms": 66, "positions_from_the_learned_potential_A": [[5.45, 0.01, 7.72], [3.55, 2.05, 7.82], [1.94, 2.05, 7.83], [2.74, 0.66, 7.83], [-0.87, 2.66, 8.97], [0.87, 2.66, 8.97], [0.0, 4.17, 8.97], [-2.74, 4.74, 9.78], [1.45, 4.0, 10.06], [-1.45, 4.0, 10.05], [0.0, 1.49, 10.06], [4.02, 2.32, 10.67], [1.46, 2.32, 10.67], [2.74, 0.1, 10.67], [2.74, 1.58, 11.02], [0.88, 3.67, 11.72], [-0.88, 3.67, 11.72], [0.0, 2.14, 11.72], [1.87, 4.24, 12.97], [-1.87, 4.24, 12.97], [-0.0, 1.01, 12.97], [2.74, 1.58, 13.11], [-0.0, 3.16, 14.27], [0.87, 0.5, 14.41], [4.6, 0.5, 14.41], [2.74, 3.74, 14.41], [1.85, 1.07, 15.67], [3.62, 1.07, 15.67], [2.74, 2.6, 15.67], [-0.0, 3.16, 16.36], [-1.28, 2.42, 16.7], [1.28, 2.42, 16.7], [-0.0, 4.64, 16.7], [1.28, 0.74, 17.34], [4.19, 0.74, 17.34], [2.74, 3.26, 17.34], [0.0, 0.0, 17.68], [3.62, 2.09, 18.37], [1.85, 2.09, 18.37], [2.74, 0.56, 18.37], [-0.87, 2.66, 19.62], [0.87, 2.66, 19.62], [-0.0, 4.17, 19.62], [0.0, 0.0, 19.76], [2.74, 1.58, 20.92], [0.87, 3.66, 21.07], [-0.87, 3.66, 21.07], [-0.0, 2.16, 21.07], [1.85, 4.23, 22.31], [-1.85, 4.23, 22.32], [-0.0, 1.02, 22.32], [2.73, 1.58, 23.02], [1.45, 0.84, 23.38], [4.02, 0.84, 23.36], [2.74, 3.06, 23.36], [1.28, 3.9, 23.96], [-1.29, 3.9, 23.99], [-0.0, 1.67, 24.0], [-0.0, 3.16, 24.29], [0.86, 0.49, 25.06], [4.59, 0.5, 25.05], [2.73, 3.73, 25.05], [1.89, 1.08, 26.24], [3.49, 1.09, 26.13], [2.68, 2.47, 26.13], [0.36, 3.36, 26.34], [3.07, 3.81, 52.76], [3.98, 2.23, 51.05], [3.06, 3.81, 49.35], [3.97, 2.23, 46.03], [3.06, 3.81, 44.32], [3.97, 2.23, 42.61], [3.06, 3.81, 39.28], [3.97, 2.23, 37.57], [3.06, 3.81, 35.86], [3.96, 2.24, 32.54], [3.04, 3.82, 30.84], [3.98, 2.25, 29.15], [3.07, 0.65, 52.76], [1.24, 3.81, 51.05], [3.06, 0.65, 49.35], [1.24, 3.81, 46.03], [3.06, 0.65, 44.32], [1.24, 3.82, 42.61], [3.06, 0.65, 39.28], [1.23, 3.81, 37.57], [3.06, 0.65, 35.86], [1.22, 3.83, 32.55], [3.05, 0.66, 30.84], [1.22, 3.82, 29.13], [0.33, 2.23, 52.76], [1.24, 0.65, 51.05], [0.33, 2.23, 49.35], [1.24, 0.65, 46.03], [0.32, 2.23, 44.32], [1.24, 0.65, 42.61], [0.32, 2.23, 39.28], [1.23, 0.65, 37.57], [0.32, 2.23, 35.86], [1.22, 0.66, 32.54], [0.31, 2.24, 30.85], [1.22, 0.66, 29.15]], "relaxed_positions_A": [[5.45, 0.01, 7.72], [3.55, 2.05, 7.82], [1.94, 2.05, 7.83], [2.74, 0.66, 7.83], [-0.87, 2.66, 8.97], [0.87, 2.66, 8.97], [0.0, 4.17, 8.97], [-2.74, 4.74, 9.78], [1.45, 4.0, 10.06], [-1.45, 4.0, 10.05], [0.0, 1.49, 10.06], [4.02, 2.32, 10.67], [1.46, 2.32, 10.67], [2.74, 0.1, 10.67], [2.74, 1.58, 11.02], [0.88, 3.67, 11.72], [-0.88, 3.67, 11.72], [0.0, 2.14, 11.72], [1.87, 4.24, 12.97], [-1.87, 4.24, 12.97], [0.0, 1.01, 12.97], [2.74, 1.58, 13.11], [0.0, 3.16, 14.27], [0.87, 0.5, 14.41], [4.6, 0.5, 14.41], [2.74, 3.74, 14.41], [1.85, 1.07, 15.67], [3.62, 1.07, 15.67], [2.74, 2.6, 15.67], [0.0, 3.16, 16.36], [-1.28, 2.42, 16.7], [1.28, 2.42, 16.7], [0.0, 4.64, 16.7], [1.28, 0.74, 17.34], [4.19, 0.74, 17.34], [2.74, 3.26, 17.34], [0.0, 0.0, 17.68], [3.62, 2.09, 18.37], [1.85, 2.09, 18.37], [2.74, 0.56, 18.37], [-0.87, 2.66, 19.62], [0.87, 2.66, 19.62], [0.0, 4.17, 19.62], [0.0, 0.0, 19.76], [2.74, 1.58, 20.92], [0.87, 3.66, 21.07], [-0.87, 3.66, 21.07], [0.0, 2.16, 21.07], [1.85, 4.23, 22.32], [-1.85, 4.23, 22.32], [0.0, 1.02, 22.32], [2.73, 1.57, 23.01], [1.45, 0.83, 23.37], [4.02, 0.84, 23.35], [2.74, 3.05, 23.35], [1.27, 3.89, 23.97], [-1.29, 3.89, 24.0], [-0.01, 1.68, 24.0], [-0.0, 3.16, 24.29], [0.87, 0.5, 25.07], [4.58, 0.51, 25.05], [2.73, 3.71, 25.05], [1.83, 1.04, 26.38], [3.41, 0.99, 26.1], [2.57, 2.44, 26.1], [0.31, 3.34, 26.33], [3.03, 3.85, 52.54], [3.94, 2.26, 50.83], [3.03, 3.84, 49.12], [3.94, 2.27, 45.8], [3.03, 3.85, 44.09], [3.94, 2.27, 42.38], [3.03, 3.84, 39.06], [3.94, 2.26, 37.35], [3.03, 3.84, 35.64], [3.94, 2.27, 32.37], [3.04, 3.85, 30.66], [3.95, 2.28, 28.93], [3.03, 0.68, 52.54], [1.2, 3.84, 50.83], [3.03, 0.68, 49.12], [1.2, 3.85, 45.8], [3.03, 0.69, 44.09], [1.2, 3.85, 42.38], [3.03, 0.68, 39.06], [1.2, 3.84, 37.35], [3.03, 0.68, 35.64], [1.2, 3.86, 32.36], [3.02, 0.71, 30.64], [1.2, 3.86, 28.96], [0.29, 2.26, 52.54], [1.2, 0.68, 50.83], [0.29, 2.26, 49.12], [1.2, 0.69, 45.8], [0.29, 2.27, 44.09], [1.2, 0.69, 42.38], [0.29, 2.26, 39.06], [1.2, 0.68, 37.35], [0.29, 2.26, 35.64], [1.2, 0.69, 32.37], [0.28, 2.26, 30.66], [1.19, 0.69, 28.92]], "largest_force_eV_per_A": 0.049}, "notes_on_the_results": {"warnings": ["The slab of MgB₉N carries a field, by which its levels are put 0.25 eV lower at the interface than in its middle. The values are less sure for that.", "Alone, the slab of MgB₉N has states deep in its gap, as a face that isn't fully reconstructed does. Its bare levels, the dipole and the work may therefore be far from a real surface's, and so may the line-up where the crystals hardly bond.", "In the slab of MoSe₂, the elements' potentials have shifted from the bulk's by amounts that differ by 0.28 eV, and their mean places its edges.", "The joined cell has next to no gap in r²SCAN, so the offsets depend on how the states there are filled."]}, "run_times": ["structure search with the learned potential PET-MAD and D3 (102 atoms): 175 s on 16 vCPUs (AMD EPYC).", "r²SCAN+rVV10 potentials and edges of a bulk crystal in our DFT code, 2 runs (6 to 22 atoms): 4 to 5 s each on 16 vCPUs (AMD EPYC).", "HSE06 band edges of a bulk crystal in our DFT code, 2 runs (6 to 22 atoms): 9 to 10 s each on 16 vCPUs (AMD EPYC, Intel Xeon).", "r²SCAN+rVV10 relaxation of a slab in our DFT code, 3 runs (36 to 102 atoms): 79 to 433 s each on 16 vCPUs (AMD EPYC).", "r²SCAN+rVV10 single point of a slab in our DFT code, 3 runs (36 to 102 atoms): 24 to 746 s each on 16 vCPUs (AMD EPYC, Intel Xeon)."]}